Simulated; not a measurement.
{"series": "O replaced by 2 Cl (3/4 for each (1×1) cell), on bare (001) faces of the class: oxide", "what_changes": "the material, and with it the slab's cell and thickness", "about": "These values are gathered from the members' own records, and the series may have further members that aren't given here. A pair of members is compared in the methods that have both. The methods disagree on it if two put it in opposite orders, each by more than any stated margin, and it's otherwise too close to tell if one is within that margin. Signs are counted likewise. A percentage is null where the mean size is within the margin. Agreement between methods doesn't show that they're right.", "quantities": [{"quantity": "the mean energy of O(surface) + 2 HCl(g) → 2 Cl(surface) + H₂O(g), in eV", "methods_and_checks": ["r²SCAN+rVV10, on the lowest structures that a search on learned potentials and DFT's relaxations found. A mean or a change counts from the starting surface. RPBE, rev-vdW-DF2 and HSE06 are single points on the r²SCAN+rVV10 structures and lattice, and of those only rev-vdW-DF2 has dispersion. The cell keeps the untreated lattice, so a modified layer can be strained. Energies have no zero-point, thermal or spin–orbit terms, and none is a barrier. These values haven't been checked against measurements. The starting surface is a rearranged form, which a search with nothing added found below the surface as it was first made."], "members": [{"member": "a rearranged form of bare monoclinic HfO₂(001), at 2.8 per nm²", "note": "Back bonds broken in the cell, besides those of the atoms that were exchanged: 4. Added atoms that lie beneath a neighbour: 0. Atoms other than H, N, O, S and halogens that lie over 1.2 Å from the starting places that they best match: 1 Hf (up to 1.8 Å). New bonds among the surface's own atoms: 3 Hf–O. These changes count from the rearranged start. Of the back bonds of the surface as it was first made it breaks fewer (2), so some may only undo that rearrangement.", "r²SCAN+rVV10": -2.0, "RPBE": -1.08, "rev-vdW-DF2": -1.73, "HSE06": -1.64}, {"member": "a rearranged form of bare monoclinic ZrO₂(001), at 2.8 per nm²", "note": "Back bonds broken in the cell, besides those of the atoms that were exchanged: 4. Added atoms that lie beneath a neighbour: 0. Atoms other than H, N, O, S and halogens that lie over 1.2 Å from the starting places that they best match: 1 Zr (up to 1.7 Å). New bonds among the surface's own atoms: 3 Zr–O. These changes count from the rearranged start. Of the back bonds of the surface as it was first made it breaks fewer (2), so some may only undo that rearrangement.", "r²SCAN+rVV10": -1.97, "RPBE": -1.05, "rev-vdW-DF2": -1.71, "HSE06": -1.61}], "agreement": {"margin": 0.03, "all methods": {"on_each_member's_sign": {"agree": 2, "disagree": 0}, "on_each_pair's_order": {"agree": 0, "disagree": 0, "too_close_to_tell": 1}}, "RPBE against r²SCAN+rVV10": {"on_each_member's_sign": {"agree": 2, "disagree": 0}, "on_each_pair's_order": {"agree": 0, "disagree": 0, "too_close_to_tell": 1}, "mean_difference": 0.92, "mean_absolute_difference_as_percent_of_the_mean_size": 46.3, "mean_absolute_difference_in_changes_between_members_as_percent_of_their_mean_size": 0.0}, "rev-vdW-DF2 against r²SCAN+rVV10": {"on_each_member's_sign": {"agree": 2, "disagree": 0}, "on_each_pair's_order": {"agree": 0, "disagree": 0, "too_close_to_tell": 1}, "mean_difference": 0.265, "mean_absolute_difference_as_percent_of_the_mean_size": 13.4, "mean_absolute_difference_in_changes_between_members_as_percent_of_their_mean_size": 33.3}, "HSE06 against r²SCAN+rVV10": {"on_each_member's_sign": {"agree": 2, "disagree": 0}, "on_each_pair's_order": {"agree": 0, "disagree": 0, "too_close_to_tell": 1}, "mean_difference": 0.36, "mean_absolute_difference_as_percent_of_the_mean_size": 18.1, "mean_absolute_difference_in_changes_between_members_as_percent_of_their_mean_size": 0.0}}}, {"quantity": "the rise of the vacuum level over the slab's inside, in eV", "methods_and_checks": ["r²SCAN+rVV10, on the lowest structures that a search on learned potentials and DFT's relaxations found. A mean or a change counts from the starting surface. RPBE, rev-vdW-DF2 and HSE06 are single points on the r²SCAN+rVV10 structures and lattice, and of those only rev-vdW-DF2 has dispersion. The cell keeps the untreated lattice, so a modified layer can be strained. Energies have no zero-point, thermal or spin–orbit terms, and none is a barrier. These values haven't been checked against measurements. The starting surface is a rearranged form, which a search with nothing added found below the surface as it was first made. A rebuilt layer's shift of levels depends on the structure that its search ended in, which all the methods share. In 76 such layers a second search moved it by a mean 22% (0.24 eV) in r²SCAN+rVV10, and by up to 2 eV, with a change of sign. It moved 78 plain overlayers' shifts by a mean 4%, and seven of those by 0.05 to 0.5 eV."], "members": [{"member": "a rearranged form of bare monoclinic HfO₂(001), at 2.8 per nm²", "r²SCAN+rVV10": 0.1, "RPBE": 0.17, "rev-vdW-DF2": 0.08, "HSE06": 0.07}, {"member": "a rearranged form of bare monoclinic ZrO₂(001), at 2.8 per nm²", "r²SCAN+rVV10": 0.29, "RPBE": 0.35, "rev-vdW-DF2": 0.25, "HSE06": 0.25}], "agreement": {"margin": 0.03, "all methods": {"on_each_member's_sign": {"agree": 2, "disagree": 0}, "on_each_pair's_order": {"agree": 1, "disagree": 0}}, "RPBE against r²SCAN+rVV10": {"on_each_member's_sign": {"agree": 2, "disagree": 0}, "on_each_pair's_order": {"agree": 1, "disagree": 0}, "mean_difference": 0.065, "mean_absolute_difference_as_percent_of_the_mean_size": 33.3, "mean_absolute_difference_in_changes_between_members_as_percent_of_their_mean_size": 5.3}, "rev-vdW-DF2 against r²SCAN+rVV10": {"on_each_member's_sign": {"agree": 2, "disagree": 0}, "on_each_pair's_order": {"agree": 1, "disagree": 0}, "mean_difference": -0.03, "mean_absolute_difference_as_percent_of_the_mean_size": 15.4, "mean_absolute_difference_in_changes_between_members_as_percent_of_their_mean_size": 10.5}, "HSE06 against r²SCAN+rVV10": {"on_each_member's_sign": {"agree": 2, "disagree": 0}, "on_each_pair's_order": {"agree": 1, "disagree": 0}, "mean_difference": -0.035, "mean_absolute_difference_as_percent_of_the_mean_size": 17.9, "mean_absolute_difference_in_changes_between_members_as_percent_of_their_mean_size": 5.3}}}]}